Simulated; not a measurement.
{"series": "Reactions of W(CO)5 in the gas: oxidative addition", "what_changes": "the other molecule", "about": "These values are gathered from the members' own records, and the series may have further members that aren't given here. A pair of members is compared in the methods that have both. The methods disagree on it if two put it in opposite orders, each by more than any stated margin, and it's otherwise too close to tell if one is within that margin. Signs are counted likewise. A percentage is null where the mean size is within the margin. Agreement between methods doesn't show that they're right.", "quantities": [{"quantity": "the reaction's enthalpy at 298 K, in kJ/mol", "methods_and_checks": ["Single points in def2-TZVPD in PySCF, on ωB97X-D3(BJ) structures (or in a few cases ωB97X-V's) that the learned potential OrbMol-v2 proposed, with harmonic thermal terms. Each is one reaction of free molecules in the gas, which was listed by rule, and the pair may react faster in another way. Against measurements on small molecules, ωB97M-V missed three of our five marks. Its reaction enthalpies are off by 7 kJ/mol on average (8%) in 27 cases with no transition metal, which passed, and by 20 (24%) in 14 with one, which missed. Its 16 rates of abstraction are off threefold on average, which passed. Its 12 other rates are off twentyfold, and their changes between like cases by 106%, which missed. The worst are its only two of transition metals: Ti(NMe2)4 with NH3 is ten million times too slow, for no known reason, and Fe(CO)4 with H2, which changes spin, 20,000 times too fast. Its 20 activation energies are off by 7 kJ/mol (42%), which missed. In that order CCSD(T), which lacks that Ti case, is off by 6%, 16%, elevenfold, eightfold and 21%. Four more cases have no calculated rate. Nearly all the rates are of silanes and germanes, and none is of Mo, W, Ru, Rh or Ir, nor of an exchange between centres, a silylation, an addition to an oxo or a transfer of O."], "members": [{"note": "Its own record has doubts.", "ωB97M-V": -92.0, "PW6B95-D3(BJ)": -68.4, "PBE0-D3(BJ)": -66.1, "r²SCAN-D4": -59.1}, {"note": "Its own record has doubts.", "ωB97M-V": -42.0, "PW6B95-D3(BJ)": -16.0, "PBE0-D3(BJ)": -13.2, "r²SCAN-D4": -19.1}, {"note": "Its own record has doubts.", "ωB97M-V": 27.6, "PW6B95-D3(BJ)": 59.2, "PBE0-D3(BJ)": 52.4, "r²SCAN-D4": 60.4}, {"note": "Its own record has doubts.", "ωB97M-V": -317.8, "PW6B95-D3(BJ)": -285.5, "PBE0-D3(BJ)": -283.2, "r²SCAN-D4": -286.0}, {"note": "Its own record has doubts.", "ωB97M-V": -78.9, "PW6B95-D3(BJ)": -56.4, "PBE0-D3(BJ)": -64.2, "r²SCAN-D4": -51.8}, {"note": "Its own record has doubts.", "ωB97M-V": -32.9, "PW6B95-D3(BJ)": -6.4, "PBE0-D3(BJ)": -3.2, "r²SCAN-D4": -8.5}, {"note": "Its own record has doubts.", "ωB97M-V": -91.8, "PW6B95-D3(BJ)": -67.2, "PBE0-D3(BJ)": -70.8, "r²SCAN-D4": -61.9}, {"note": "Its own record has doubts.", "ωB97M-V": -140.5, "PW6B95-D3(BJ)": -112.8, "PBE0-D3(BJ)": -113.4, "r²SCAN-D4": -104.0}, {"note": "Its own record has doubts.", "ωB97M-V": -122.9, "PW6B95-D3(BJ)": -94.5, "PBE0-D3(BJ)": -94.0, "r²SCAN-D4": -88.2}, {"note": "Its own record has doubts.", "ωB97M-V": -81.4, "PW6B95-D3(BJ)": -54.6, "PBE0-D3(BJ)": -49.1, "r²SCAN-D4": -58.0}, {"note": "Its own record has doubts.", "ωB97M-V": -149.6, "PW6B95-D3(BJ)": -124.2, "PBE0-D3(BJ)": -126.3, "r²SCAN-D4": -112.6}, {"note": "Its own record has doubts.", "ωB97M-V": -122.9, "PW6B95-D3(BJ)": -102.4, "PBE0-D3(BJ)": -95.5, "r²SCAN-D4": -112.5}, {"note": "Its own record has doubts.", "ωB97M-V": -10.1, "PW6B95-D3(BJ)": 15.6, "PBE0-D3(BJ)": 15.5, "r²SCAN-D4": 16.7}, {"note": "Its own record has doubts.", "ωB97M-V": -60.5, "PW6B95-D3(BJ)": -37.3, "PBE0-D3(BJ)": -45.7, "r²SCAN-D4": -33.6}, {"note": "Its own record has doubts.", "ωB97M-V": -101.9, "PW6B95-D3(BJ)": -87.8, "PBE0-D3(BJ)": -89.4, "r²SCAN-D4": -72.3}, {"note": "Its own record has doubts.", "ωB97M-V": -54.2, "PW6B95-D3(BJ)": -32.6, "PBE0-D3(BJ)": -34.2, "r²SCAN-D4": -21.3}, {"note": "Its own record has doubts.", "ωB97M-V": -104.2, "PW6B95-D3(BJ)": -92.5, "PBE0-D3(BJ)": -98.5, "r²SCAN-D4": -85.2}, {"note": "Its own record has doubts.", "ωB97M-V": -91.5, "PW6B95-D3(BJ)": -83.7, "PBE0-D3(BJ)": -89.9, "r²SCAN-D4": -80.3}]}, {"quantity": "the enthalpy of the fastest path's highest saddle over the free reactants at 298 K, in kJ/mol", "methods_and_checks": ["Single points in def2-TZVPD in PySCF, on ωB97X-D3(BJ) structures (or in a few cases ωB97X-V's) that the learned potential OrbMol-v2 proposed, with harmonic thermal terms. Each is one reaction of free molecules in the gas, which was listed by rule, and the pair may react faster in another way. Against measurements on small molecules, ωB97M-V missed three of our five marks. Its reaction enthalpies are off by 7 kJ/mol on average (8%) in 27 cases with no transition metal, which passed, and by 20 (24%) in 14 with one, which missed. Its 16 rates of abstraction are off threefold on average, which passed. Its 12 other rates are off twentyfold, and their changes between like cases by 106%, which missed. The worst are its only two of transition metals: Ti(NMe2)4 with NH3 is ten million times too slow, for no known reason, and Fe(CO)4 with H2, which changes spin, 20,000 times too fast. Its 20 activation energies are off by 7 kJ/mol (42%), which missed. In that order CCSD(T), which lacks that Ti case, is off by 6%, 16%, elevenfold, eightfold and 21%. Four more cases have no calculated rate. Nearly all the rates are of silanes and germanes, and none is of Mo, W, Ru, Rh or Ir, nor of an exchange between centres, a silylation, an addition to an oxo or a transfer of O."], "members": [{"member": "W(CO)5 + CH3CH2I → W(C2H5)I(CO)5", "note": "Its own record has doubts.", "ωB97M-V": 49.4, "PW6B95-D3(BJ)": 34.2, "PBE0-D3(BJ)": 38.8, "r²SCAN-D4": 36.9}, {"member": "W(CO)5 + CH3OH → WH(CH3O)(CO)5", "note": "Its own record has doubts.", "ωB97M-V": 66.5, "PW6B95-D3(BJ)": 78.7, "PBE0-D3(BJ)": 76.5, "r²SCAN-D4": 62.2}, {"member": "W(CO)5 + CH4 → WH(CH3)(CO)5", "note": "Its own record has doubts.", "ωB97M-V": 65.2, "PW6B95-D3(BJ)": 84.9, "PBE0-D3(BJ)": 78.1, "r²SCAN-D4": 82.3}, {"member": "W(CO)5 + H2O → WH(OH)(CO)5", "note": "Its own record has doubts.", "ωB97M-V": 76.1, "PW6B95-D3(BJ)": 87.7, "PBE0-D3(BJ)": 85.5, "r²SCAN-D4": 72.2}, {"member": "W(CO)5 + H2S → WH(SH)(CO)5", "note": "Its own record has doubts.", "ωB97M-V": -29.2, "PW6B95-D3(BJ)": -20.2, "PBE0-D3(BJ)": -26.6, "r²SCAN-D4": -23.9}, {"member": "W(CO)5 + HBr → WHBr(CO)5", "note": "Its own record has doubts.", "ωB97M-V": -57.7, "PW6B95-D3(BJ)": -53.8, "PBE0-D3(BJ)": -58.8, "r²SCAN-D4": -58.0}, {"member": "W(CO)5 + HCl → WHCl(CO)5", "note": "Its own record has doubts.", "ωB97M-V": -29.8, "PW6B95-D3(BJ)": -22.1, "PBE0-D3(BJ)": -27.0, "r²SCAN-D4": -29.3}, {"member": "W(CO)5 + HF → WHF(CO)5", "note": "Its own record has doubts.", "ωB97M-V": 51.1, "PW6B95-D3(BJ)": 61.6, "PBE0-D3(BJ)": 60.4, "r²SCAN-D4": 43.5}, {"member": "W(CO)5 + NH3 → WH(NH2)(CO)5", "note": "Its own record has doubts.", "ωB97M-V": 75.4, "PW6B95-D3(BJ)": 87.5, "PBE0-D3(BJ)": 83.6, "r²SCAN-D4": 76.6}, {"member": "W(CO)5 + Si2H6 → W(SiH3)2(CO)5", "note": "Its own record has doubts.", "ωB97M-V": -22.9, "PW6B95-D3(BJ)": -27.9, "PBE0-D3(BJ)": -26.3, "r²SCAN-D4": -19.4}, {"member": "W(CO)5 + SiH2Cl2 → W(SiH2Cl)Cl(CO)5", "note": "Its own record has doubts.", "ωB97M-V": -7.9, "PW6B95-D3(BJ)": -7.2, "PBE0-D3(BJ)": -5.1, "r²SCAN-D4": -0.7}, {"member": "W(CO)5 + SiH2Cl2 → WH(SiHCl2)(CO)5", "note": "Its own record has doubts.", "ωB97M-V": -25.4, "PW6B95-D3(BJ)": -28.8, "PBE0-D3(BJ)": -26.8, "r²SCAN-D4": -23.4}], "agreement": {"margin": 4.0, "all methods": {"on_each_member's_sign": {"agree": 11, "disagree": 0, "too_close_to_tell": 1}, "on_each_pair's_order": {"agree": 55, "disagree": 5, "too_close_to_tell": 6}}, "PW6B95-D3(BJ) against ωB97M-V": {"on_each_member's_sign": {"agree": 12, "disagree": 0}, "on_each_pair's_order": {"agree": 55, "disagree": 3, "too_close_to_tell": 8}, "mean_difference": 5.32, "mean_absolute_difference_as_percent_of_the_mean_size": 19.9, "mean_absolute_difference_in_changes_between_members_as_percent_of_their_mean_size": 18.9}, "PBE0-D3(BJ) against ωB97M-V": {"on_each_member's_sign": {"agree": 12, "disagree": 0}, "on_each_pair's_order": {"agree": 57, "disagree": 0, "too_close_to_tell": 9}, "mean_difference": 3.46, "mean_absolute_difference_as_percent_of_the_mean_size": 13.4, "mean_absolute_difference_in_changes_between_members_as_percent_of_their_mean_size": 13.7}, "r²SCAN-D4 against ωB97M-V": {"on_each_member's_sign": {"agree": 11, "disagree": 0, "too_close_to_tell": 1}, "on_each_pair's_order": {"agree": 58, "disagree": 2, "too_close_to_tell": 6}, "mean_difference": 0.683, "mean_absolute_difference_as_percent_of_the_mean_size": 11.7, "mean_absolute_difference_in_changes_between_members_as_percent_of_their_mean_size": 14.9}}}]}